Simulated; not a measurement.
{"property": "energy of slip along a plane", "host": "AlN", "host_structure": "zinc-blende", "slip": "slip by 1/2[1 -1 0] on (1 1 0)", "series": ["The slip by 1/2[1 -1 0] on (1 1 0) in zinc-blende crystals", "Slip in zinc-blende AlN"], "definition": "It's the generalised stacking-fault energy: the excess over the perfect crystal, for each unit of area, as the crystal above a plane slips on that below. Its highest value is the unstable fault energy, and isn't a dislocation's Peierls barrier. On the straight path the atoms and the cell relax only along the normal. Its second half mirrors its first. No atom relaxes along the vector, and the plane keeps its smallest cell, so a lower route may exist.", "method": "r²SCAN, with plane waves and PAW, in a leaning periodic cell of 28 atoms with no vacuum, and one slip plane in its 22 Å. The learned potential PET-MAD mapped 121 shifts, up to 1.1 Å to either side of the straight path. It found no route over 4% lower, and r²SCAN's top fell by under 2% when it was shaken and freed sideways. The plane waves faded out smoothly about a cutoff of 510 eV, with Gaussian smearing of 0.05 eV, and energies are taken to zero width. It was relaxed on 9×6×1 (generalised) k-points, and its energy is on 15×11×1 (generalised). The DFT code's search for lower electronic states ran on each final structure, and included magnetic ones. HSE06, PBEsol and LDA repeated the highest points as single points on r²SCAN's structures, at 480, 480 and 480 eV. The structures were scaled by 1.002 for PBEsol and 0.994 for LDA, which brings the pure host to that functional's own volume. HSE06 took the coarser mesh, and its energies add r²SCAN's change from that to the finer one. There is no spin–orbit coupling, and no vibration or temperature. Neighbours are listed out to 2.31 Å, or to 1.22 times the nearest one's distance if that is more.", "known_errors": "The energy of slip hasn't been checked against measurements. Cells half as long again moved six curves' tops by 0.3% on average. A search on a wider grid, with about four times the points, found no lower unbroken path for any of 20 curves drawn at random.", "geometry_r2SCAN": {"vector_in_the_printed_cells_ang": [3.09, 0.0, 0.0], "its_length_ang": 3.09, "gap_between_the_atomic_planes_ang": 1.545}, "straight_path": {"highest_energy_mJ_per_m2": {"r2SCAN": 3508, "HSE06": 3471, "PBEsol": 3142, "LDA": 3262}, "agreement": "The methods agree on the sign. They span 366, or 11% of their mean size.", "its_share_of_the_vector": 0.5, "steepest_slope_r2SCAN_GPa": 36.71, "curve_r2SCAN": {"share_of_the_vector": [0.083, 0.167, 0.25, 0.333, 0.417, 0.5], "energy_mJ_per_m2": [182, 715, 1531, 2463, 3218, 3508], "restoring_stress_GPa": [14.08, 26.86, 35.48, 34.94, 21.71, 0.0], "expansion_along_the_normal_ang": [-0.01, -0.04, -0.07, -0.1, -0.1, -0.09], "gap_on_the_mesh_eV": [3.94, 3.85, 3.7, 3.49, 3.23, 3.13], "shortest_distance_across_the_plane_ang": ["Al–N 1.90", "Al–N 1.94", "N–Al 2.00", "N–Al 2.10", "Al–N 2.25", "N–Al 2.42"]}, "at_the_highest_point_r2SCAN": {"on_the_coarser_mesh_mJ_per_m2": 3508, "nearest_inequivalent_atoms": [{"element": "Al", "height_ang": -3.81, "neighbours_ang": "3 N at 1.892, 1 N at 1.898", "bader_charge_e": 2.49}, {"element": "Al", "height_ang": -2.26, "neighbours_ang": "1 N at 1.865, 2 N at 1.892, 1 N at 1.900", "bader_charge_e": 2.49}, {"element": "N", "height_ang": -2.26, "neighbours_ang": "1 Al at 1.871, 2 Al at 1.892, 1 Al at 1.898", "bader_charge_e": -2.49}, {"element": "N", "height_ang": -0.75, "neighbours_ang": "1 Al at 1.865, 2 Al at 1.892", "bader_charge_e": -2.47}, {"element": "Al", "height_ang": -0.74, "neighbours_ang": "1 N at 1.871, 2 N at 1.892", "bader_charge_e": 2.47}, {"element": "Al", "height_ang": 0.75, "neighbours_ang": "1 N at 1.871, 2 N at 1.892", "bader_charge_e": 2.47}], "cell_ang": [[3.09, 0.0, 0.0], [0.0, 4.37, 0.0], [-1.545, 0.0, 21.538]], "atoms_ang": ["Al 1.545 2.185 0.819", "N 0.000 3.278 0.819", "Al 0.000 0.000 2.364", "N 1.545 1.093 2.365", "Al 1.545 2.185 3.910", "N 0.000 3.278 3.908", "Al 0.000 0.000 5.453", "N 1.545 1.093 5.457", "Al 1.545 2.185 6.999", "N 0.000 3.278 6.994", "Al 0.000 0.000 8.549", "N 1.545 1.093 8.551", "Al 1.545 2.185 10.070", "N 0.000 3.278 10.060", "Al 1.545 0.000 11.562", "N 0.000 1.093 11.571", "Al 0.000 2.185 13.083", "N 1.545 3.278 13.080", "Al 1.545 0.000 14.632", "N 0.000 1.093 14.637", "Al 0.000 2.185 16.178", "N 1.545 3.278 16.175", "Al 1.545 0.000 17.721", "N 0.000 1.093 17.723", "Al 0.000 2.185 19.268", "N 1.545 3.278 19.267", "Al 1.545 0.000 20.812", "N 0.000 1.093 20.813"]}}, "perfect_crystal_r2SCAN": {"space_group": "F-43m (216)", "unstrained_cell_to_which_the_indices_refer": {"a_ang": 4.37, "b_ang": 4.37, "c_ang": 4.37, "alpha": 90.0, "beta": 90.0, "gamma": 90.0}, "bulk_modulus_at_fixed_shape_and_sites_GPa": 210, "unstrained_gap_eV": 3.94, "atoms": [{"element": "Al", "neighbours_ang": "4 N at 1.892", "bader_charge_e": 2.49}, {"element": "N", "neighbours_ang": "4 Al at 1.892", "bader_charge_e": -2.49}]}, "run_times": ["r²SCAN relaxation of the perfect crystal, in the DFT code (2 atoms): 7 s on 8 vCPUs (AMD EPYC).", "a search of paths of slip on the learned potential PET-MAD (16 atoms): 49 s on 16 vCPUs (AMD EPYC).", "r²SCAN single points of the perfect crystal, in the DFT code (28 atoms): 32 s on 8 vCPUs (AMD EPYC).", "r²SCAN relaxations and single points along a slip, in the DFT code, 7 runs (28 atoms): 33 to 197 s each on 16 vCPUs (AMD EPYC, Intel Xeon).", "HSE06 single points on r²SCAN's structures, in the DFT code (28 atoms): 304 s on 16 vCPUs (Intel Xeon).", "PBEsol search for the perfect crystal's volume, in the DFT code (2 atoms): 5 s on 8 vCPUs (Intel Xeon).", "PBEsol single points on r²SCAN's structures, in the DFT code (28 atoms): 54 s on 16 vCPUs (Intel Xeon).", "LDA search for the perfect crystal's volume, in the DFT code (2 atoms): 5 s on 8 vCPUs (Intel Xeon).", "LDA single points on r²SCAN's structures, in the DFT code (28 atoms): 65 s on 16 vCPUs (AMD EPYC)."]}